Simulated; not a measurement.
{"series": "The ideal strength of zinc-blende GaAs in tension along [1 1 1], by its share of Sb on As sites", "what_changes": "the guest's share, in an ordered cell", "about": "These values are gathered from the members' own records, and the series may have further members that aren't given here. A pair of members is compared in the methods that have both. The methods disagree on it if two put it in opposite orders, each by more than any stated margin, and it's otherwise too close to tell if one is within that margin. Signs are counted likewise. A percentage is null where the mean size is within the margin. Agreement between methods doesn't show that they're right.", "quantities": [{"quantity": "the peak stress, in GPa", "methods_and_checks": ["The ideal strength is the first peak of the true stress against the engineering strain, along a path that keeps the cell's periodicity and the symmetry that the load leaves. It is an upper bound for a crystal with no defects, and real ones usually fail far below it. But where a guest's first peak comes at under 65% of the strain of the pure host's, its path is followed on, and a clearly higher peak is given in its place, unless the cell keeps a strain of over 5% along the load, or a change in energy of over 0.2 eV, once it's unloaded from there. Each functional followed its own path in VASP 6.6.1 (a patched build), but any value of HSE06's is an estimate from a single point. Earlier instabilities were tested only in the pure host. Values of this sort haven't been checked against measurements."], "members": [{"member": "1 of 8 As sites", "note": "HSE06's estimate is rough, since on its coarser k-mesh the same estimate of r²SCAN's own stress is 8% off.", "r2SCAN": 12.2, "PBEsol": 11.9, "RPBE": 8.88, "HSE06": 12.2}, {"member": "1 of 4 As sites", "note": "HSE06's estimate is rough, since on its coarser k-mesh the same estimate of r²SCAN's own stress is 8% off.", "r2SCAN": 11.7, "PBEsol": 11.6, "RPBE": 8.49, "HSE06": 11.7}], "agreement": {"margin": 0.2, "all methods": {"on_each_member's_sign": {"agree": 2, "disagree": 0}, "on_each_pair's_order": {"agree": 1, "disagree": 0}}, "PBEsol against r2SCAN": {"on_each_member's_sign": {"agree": 2, "disagree": 0}, "on_each_pair's_order": {"agree": 1, "disagree": 0}, "mean_difference": -0.2, "mean_absolute_difference_as_percent_of_the_mean_size": 1.7, "mean_absolute_difference_in_changes_between_members_as_percent_of_their_mean_size": 40.0}, "RPBE against r2SCAN": {"on_each_member's_sign": {"agree": 2, "disagree": 0}, "on_each_pair's_order": {"agree": 1, "disagree": 0}, "mean_difference": -3.26, "mean_absolute_difference_as_percent_of_the_mean_size": 27.3, "mean_absolute_difference_in_changes_between_members_as_percent_of_their_mean_size": 22.0}, "HSE06 against r2SCAN": {"on_each_member's_sign": {"agree": 2, "disagree": 0}, "on_each_pair's_order": {"agree": 1, "disagree": 0}, "mean_difference": 0.0, "mean_absolute_difference_as_percent_of_the_mean_size": 0.0, "mean_absolute_difference_in_changes_between_members_as_percent_of_their_mean_size": 0.0}}}, {"quantity": "the peak stress's change from the pure host's, in per cent", "methods_and_checks": ["The ideal strength is the first peak of the true stress against the engineering strain, along a path that keeps the cell's periodicity and the symmetry that the load leaves. It is an upper bound for a crystal with no defects, and real ones usually fail far below it. But where a guest's first peak comes at under 65% of the strain of the pure host's, its path is followed on, and a clearly higher peak is given in its place, unless the cell keeps a strain of over 5% along the load, or a change in energy of over 0.2 eV, once it's unloaded from there. Each functional followed its own path in VASP 6.6.1 (a patched build), but any value of HSE06's is an estimate from a single point. Earlier instabilities were tested only in the pure host. Values of this sort haven't been checked against measurements."], "members": [{"member": "1 of 8 As sites", "note": "HSE06's estimate is rough, since on its coarser k-mesh the same estimate of r²SCAN's own stress is 8% off.", "r2SCAN": -6.9, "PBEsol": -7.1, "RPBE": -7.2}, {"member": "1 of 4 As sites", "note": "HSE06's estimate is rough, since on its coarser k-mesh the same estimate of r²SCAN's own stress is 8% off.", "r2SCAN": -10.9, "PBEsol": -9.5, "RPBE": -11.3}], "agreement": {"margin": 2.0, "all methods": {"on_each_member's_sign": {"agree": 2, "disagree": 0}, "on_each_pair's_order": {"agree": 1, "disagree": 0}}, "PBEsol against r2SCAN": {"on_each_member's_sign": {"agree": 2, "disagree": 0}, "on_each_pair's_order": {"agree": 1, "disagree": 0}, "mean_difference": 0.6, "mean_absolute_difference_as_percent_of_the_mean_size": 9.0, "mean_absolute_difference_in_changes_between_members_as_percent_of_their_mean_size": 40.0}, "RPBE against r2SCAN": {"on_each_member's_sign": {"agree": 2, "disagree": 0}, "on_each_pair's_order": {"agree": 1, "disagree": 0}, "mean_difference": -0.35, "mean_absolute_difference_as_percent_of_the_mean_size": 3.9, "mean_absolute_difference_in_changes_between_members_as_percent_of_their_mean_size": 2.5}}}]}